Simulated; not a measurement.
{"film": "amorphous In–Ga–Zn oxide (In:Ga:Zn = 4:1:1)", "defect": "one added O", "series": "Added O atoms in amorphous In–Ga–Zn oxide (In:Ga:Zn = 4:1:1), from site to site", "method": "Plane-wave PAW DFT in our DFT code, at the one k-point (¼, ¼, ¼) and at the film's own fixed lattice. r²SCAN found the structures, with the middle of a smooth cutoff at 330 eV in the searches and then at 540 eV. HSE06, DD-PBE0 and HISS are single points at those structures, at 510 eV. DD-PBE0 has 1/ε∞ = 0.257 of exact exchange, by the film's calculated ε∞, and HISS is a double range-separated hybrid. An even number of electrons was relaxed without spin, and then tested for a lower magnetic state in r²SCAN, but in the hybrids only at a peroxide's saddles with a narrow gap. \"HSE06, relaxed\" is no single point, but has each structure converged again in HSE06. At each charge DFT relaxed starting structures about the site. Where a first round of those gave a form of the wanted sort, with an even number of electrons, a learned potential proposed more. The lowest form of that sort was taken, which needn't be the lowest in the cell. Where hops were searched, it then settled, step by step, into any lower minimum that it reaches with its charge kept, either over less than 0.2 eV or, if that minimum is no hop away, by a way no higher than its lowest hop. The film wasn't annealed about it. At −2 the added O is an oxide ion like the rest, and is taken to be the one that is left over when all O are matched to the perfect film's sites by the least movement. At 0 two O are bonded, as a peroxide. The first starts lay within about 3.5 Å of the chosen O, and were followed wherever they relaxed to. The charge −1, which has one hole within 4.2 Å of the added O, was searched from their forms. A single hole counts as trapped if two atoms have at least 0.45 of its spin in r²SCAN, by Hirshfeld's moments. r²SCAN tends to spread a hole, and to distort the film too little about it. It may find none where a hybrid would, and the hybrids' single points may bind one too weakly. That, or a missed form, would make the correlation energy U too low. So a hole was also relaxed in HSE06 directly, with the metals pushed back from one O near the defect, and the spin set there. It began from r²SCAN's lowest minimum, or from the form with no hole, and r²SCAN's starts may include its result. In \"HSE06, relaxed\", levels and comparisons between sites take the lower of the two forms, unless that hole went over 4.2 Å away. Where it's over 0.1 eV the lower, those comparisons leave out the other methods' values that involve this charge, as a film's means always do. They leave out those values in every method where HSE06's hole didn't stay at the defect, and r²SCAN's lies over 0.2 eV above one that spread or went elsewhere. A hop moves the defect by over 1.5 Å, or changes which anions are bonded to each other. It keeps its charge all the way, and in r²SCAN has a barrier back of at least 0.15 eV. Ways on which the charge leaves for a band weren't aimed at, and don't count. An oxide ion often moves by pushing on the next, so any O within 3 Å of it may make that move. But where the spare's own place moves no more than 1.5 Å, it's called a rearrangement, and isn't ranked among the ion's hops. A peroxide's paths were searched without spin, so a lower one on which its two holes part would be missed. A hop's barrier is r²SCAN's highest saddle over the start, with no zero-point energy or correction for images. Where it has several, those within 0.1 eV of that one were tested too, and some lower ones, as where its prefactor is large. So was every saddle at which a peroxide's bond is over 1.6 Å long, or shared with a third O, as the hybrids raise those. Its rate adds the waiting time over any of them that lengthens the wait by a quarter or more in some method. An untested one may still be the slowest. A rate is along that one way, and counts no time in any minimum but the start. A hop's end may fall further. A single hop may be undone, so these aren't the activation energies of diffusion. Climbing-image nudged elastic bands (NEBs) ran towards the likeliest neighbouring minima. A saddle was sought at each hump, and any that converged was relaxed down both sides, until saddles, or NEBs with no hump, joined the two ends, or a few rounds had run. The lowest hops found are given, with each sort of end in turn. Rates are from harmonic transition-state theory with quantum modes and no thermal expansion, times Skodje and Truhlar's tunnelling factor for a parabolic barrier. A prefactor is one saddle's rate divided by exp(−barrier/kT), so it includes the zero-point energy, which the barrier leaves out. Every method's rate has r²SCAN's prefactor, in which any other mode within 15 cm⁻¹ of zero counts as 15. The modes are the whole cell's, at the lower cutoff. Structures and charges are r²SCAN's. A way that was still unjoined after a few rounds of NEBs was dropped, unless those put it under every joined hop, in which case more were run. In, Ga and Zn count as bonded to O, F or N within 2.65, 2.35 and 2.5 Å, and to Cl within 0.35 more. Two anions are bonded within 2.1 Å, or 2.3 with Cl. A metal's count of O leaves out an added O₂. Its bond to O is broken or made if it passes that length by 0.15 Å on both sides.", "film's_making": "The film is modelled by 7 cubic, periodic and stoichiometric cells of 174 atoms, with no surface and no hydrogen of their own. A learned potential cooled each from a melt, at 10 K/ps from 1,900 to 700 K, at no pressure. 1 more of this film's cells was dropped for beginning to crystallise. r²SCAN relaxed the cells to zero pressure, though a cube keeps a shear stress of about 1 GPa, and aged them: it put a vacancy (neutral, and +2) or a proton at each O, or a hydride beside each metal atom, relaxed, undid that and relaxed again, and kept any form that was over 0.04 eV lower with no O–O or metal–metal bond. A wider search can still find lower ones. A sputtered or ALD film isn't made so, and its structure may differ.", "known_errors": "At 14 sites of seven such defects in two compositions, r²SCAN's search was repeated with about twice the starts and paths. Two, of F and Cl in an O's place, found lower starts and hadn't ended. Of the others' 14 lowest barriers, eight stayed within 0.05 eV, and six fell, by 3 to 23%, so a lower hop is often missed. Converged again in cells four times as large, in r²SCAN at the lower cutoff, 13 barriers moved by 0.06 eV (root mean square; 4% of their mean), and one of them by about 20%. Another, which moves 26 atoms, didn't converge there. At the same structures, 94 r²SCAN barriers, none of them O₂'s, differed in VASP by 0.05 eV (root mean square; 4% of their mean), and the oxide ion's by 9%. Against the RPA at the same structures, 131 barriers of F, Cl, N₂ and the oxide ion differed by 8% in r²SCAN, 4% in HSE06, 5% in DD-PBE0 and 14% in HISS (root mean squares, over their mean of 1.3 eV). But 31 of a peroxide were on average 5% under the RPA's in r²SCAN, and 28% over it in HSE06, 33% in DD-PBE0 and 55% in HISS. These defects' prefactors weren't tested, and nor was the harmonic approximation.", "lab_check": "We know of no measured barrier or rate that is surely this defect's, so these values are unchecked.", "cell": {"atoms": "In48 Ga12 Zn12 O102", "side_Å": 13.16, "film's_density_g/cm³": 6.37}, "site": "cell 1, site 98, an O that was chosen at random, apart from its cell's others", "note_on_the_runs": "A run of rough relaxations has up to four, with the time of all and the steps of the longest.", "run_times": ["rough r²SCAN relaxations of a search, in our DFT code, 15 runs (175 atoms): 239 to 2,375 s each on 4 vCPUs (AMD EPYC, Intel Xeon).", "rough r²SCAN bands, with their saddles and descents, in our DFT code, 36 runs (175 atoms): 211 to 9,070 s each on 4 vCPUs (AMD EPYC, Intel Xeon).", "r²SCAN saddle search and single point, in our DFT code, 3 runs (175 atoms): 367 to 1,171 s each on 8 vCPUs (AMD EPYC, Intel Xeon).", "single points in HSE06, DD-PBE0, HISS, with the search for lower states, in our DFT code, 6 runs (175 atoms): 705 to 851 s each on 16 vCPUs (AMD EPYC).", "HSE06 saddle search and single point, in our DFT code, 3 runs (175 atoms): 1,259 to 3,073 s each on 16 vCPUs (Intel Xeon).", "r²SCAN relaxation and single point, in our DFT code, 3 runs (175 atoms): 303 to 596 s each on 8 vCPUs (AMD EPYC, Intel Xeon).", "HSE06 relaxation and single point, in our DFT code, 3 runs (175 atoms): 522 to 972 s each on 16 vCPUs (AMD EPYC, Intel Xeon).", "the whole cell's rough r²SCAN force constants, by finite differences, in our DFT code, 4 runs (175 atoms): 13,384 to 21,823 s each on 4 vCPUs (AMD EPYC, Intel Xeon).", "the whole cell's rough r²SCAN force constants, by finite differences, in our DFT code, 3 runs (175 atoms): 182 to 205 s each on one H100.", "single points in r²SCAN, HSE06, DD-PBE0, HISS, with the search for lower states, in our DFT code, 3 runs (175 atoms): 42 to 65 s each on one H100."]}